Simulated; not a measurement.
{"property": "how strain changes a point defect's energies", "host": "zinc-blende GaP", "formula": "GaP", "defect": "Ir on a site of Ga", "symbol": "Ir_Ga", "method": "Plane-wave PAW DFT, in a supercell of 256 sites with one k-point away from Γ, Gaussian smearing of 0.01 eV and no symmetry, at 0 K and without vibrations, dispersion or spin–orbit coupling. Each charge starts from its own lowest site, structure and spin, which a search of many sites, rebonded shapes and random moves had found in r²SCAN and HSE06, without strain. Other low shapes or spins were tried again here, and any that came lower was taken. HSE06 relaxed the atoms to 0.005 eV/Å without strain, and to 0.01 at each strain of the series. DD-r²SCAN and r²SCAN each moved the atoms again, without strain. Each method has its own lattice and elastic constants, and its cutoff's middle is 390 eV in HSE06, 570 eV in DD-r²SCAN and 570 eV in r²SCAN. DD-r²SCAN is a dielectric-dependent global hybrid on r²SCAN, whose 10.7% of exact exchange is the inverse of r²SCAN's optical permittivity. G₀W₀ gives only the slope of the host's gap, on r²SCAN's orbitals and lattice and among 6×6×6 k-points. Each relaxed cell was searched for lower electronic states, with an open shell's net spin held. A strained one starts from the unstrained structure and magnetic order, so another form may come lower under strain. Dipoles come from the stress less the perfect supercell's, averaged over the defect's own symmetry. Charged formation energies have Kumagai and Oba's correction, with r²SCAN's static permittivity and its slope in the strain. Their dipoles take the band edge's own slope, in place of the program's estimated offset.", "known_error": "Against measurements, and as a share of their mean size, HSE06 missed the volumes of 12 dopants in Si, Ge, GaAs and diamond by 20% on average, the pressure shifts of 16 levels in Si, Ge, GaAs and InP by 19%, and the traceless dipoles of 6 defects in Si and diamond by 26%, with every clear sign right. Most of those levels' shifts are largely the band's own. No other host was checked, and so no oxide or nitride.", "definitions": "Strain and stress are positive in tension. The conventional cell's a lies along x and its b in the plane of x and y, and tensors are listed as xx, yy, zz, yz, xz and xy. The elastic dipole is minus the formation energy's slope in the strain, with the atoms' chemical potentials fixed. The relaxation volume is that energy's slope in the pressure, where 1 Å³ is 6.24 meV/GPa. It's the crystal's change of volume at a fixed number of sites. An atom's listed neighbours are only its nearest, and may leave out bonds that are over about a tenth longer. A charged defect's values depend on where its electrons go, and have the Fermi level tied to the valence band's top unless they name the conduction band. Where a strain splits either edge, dipoles and slopes take its mean, while the series takes the highest valence state and the lowest conduction one. Under biaxial strain the crystal is a film on the named plane with a free face, and under uniaxial stress a bar along the named direction with free sides, both by linear elasticity. Slopes are for the printed orientation under each equivalent plane or direction. The series takes at each sign the one that lowers the energy most, as if the defect could turn. Each charge is oriented and turned by itself, so the difference of two charges' printed slopes needn't be a level's.", "notes": ["At the charge 0: Another spin lay close in the search, so the spin is uncertain.", "At the charge -1: Another spin lay close in the search, so the spin is uncertain.", "By the search it can also take the charge -2 and +2, at which it wasn't strained."], "host_crystal": {"space_group": "F-43m", "a_b_c_Å": {"HSE06": [5.465, 5.465, 5.465], "DD-r²SCAN": [5.444, 5.444, 5.444], "r²SCAN": [5.452, 5.452, 5.452]}, "volume_per_atom_Å3": {"HSE06": 20.4, "DD-r²SCAN": 20.17, "r²SCAN": 20.26}, "bulk_modulus_GPa": {"HSE06": 88, "DD-r²SCAN": 91, "r²SCAN": 88}, "elastic_constants_in_HSE06_GPa": {"C11": 142, "C12": 61, "C44": 72}, "band_gap_eV": {"HSE06": 2.27, "DD-r²SCAN": 2.35, "r²SCAN": 1.85}, "gap_under_pressure_meV_per_GPa": {"HSE06": -20.1, "DD-r²SCAN": -18.0, "r²SCAN": -19.1, "G₀W₀": -13.3}, "dipole_to_add_per_unit_charge_for_the_conduction_band_in_HSE06_eV": [-1.8, -1.8, -1.8, 0.0, 0.0, 0.0]}, "states": [{"charge": 1, "net_spin_μB": 1, "structure_in_HSE06": {"point_group_within_0.04_Å": "mm2", "in_words": "One Ir has 4 P at 2.27 to 2.29 Å, and lies on a site of Ga, which in the perfect crystal has 4 neighbours at a mean 2.37 Å. The largest moments, in μB, are 0.37 on Ir, 0.11 on P and 0.11 on P.", "nearest_atoms_Å": ["Ir 0.00 0.00 0.00", "P 1.28 -1.28 1.37", "P -1.28 1.28 1.37", "P -1.38 -1.38 -1.19", "P 1.38 1.38 -1.19"]}, "Bader_charges_and_volumes_in_HSE06": "Ir -0.21 e and 23.0 Å³; the perfect host's Ga +0.97 e and 14.6 Å³; the perfect host's P -0.97 e and 26.2 Å³", "elastic_dipole_eV": {"HSE06": [-0.6, -0.6, -3.6, 0.0, 0.0, 3.2], "DD-r²SCAN": [-0.5, -0.5, -3.5, 0.0, 0.0, 3.2], "r²SCAN": [-0.4, -0.4, -3.3, 0.0, 0.0, 3.1]}, "relaxation_volume_Å3": {"HSE06": -2.9, "DD-r²SCAN": -2.6, "r²SCAN": -2.5}, "relaxation_volume_with_the_Fermi_level_at_the_conduction_band_Å3": {"HSE06": -6.1, "DD-r²SCAN": -5.5, "r²SCAN": -5.6}, "slopes_of_the_formation_energy": {"meV_per_%_of_biaxial_strain": {"(0 0 1)": {"HSE06": -19, "DD-r²SCAN": -20, "r²SCAN": -20}, "(0 1 0), (1 0 0)": {"HSE06": 37, "DD-r²SCAN": 36, "r²SCAN": 34}}, "meV_per_%_of_strain_under_uniaxial_stress": {"[1 1 0]": {"HSE06": -42, "DD-r²SCAN": -43, "r²SCAN": -42}, "[1 -1 0]": {"HSE06": 23, "DD-r²SCAN": 23, "r²SCAN": 22}, "[1 0 -1], [0 1 1], [0 1 -1], [1 0 1]": {"HSE06": 18, "DD-r²SCAN": 18, "r²SCAN": 17}}}}, {"charge": 0, "net_spin_μB": 0, "structure_in_HSE06": {"point_group_within_0.04_Å": "mm2", "in_words": "One Ir has 4 P at 2.28 Å, and lies 0.22 Å from a site of Ga, which in the perfect crystal has 4 neighbours at a mean 2.37 Å.", "nearest_atoms_Å": ["Ir 0.00 0.00 0.00", "P 1.24 -1.24 1.46", "P -1.24 1.24 1.46", "P -1.45 -1.45 -0.99", "P 1.45 1.45 -0.99"]}, "Bader_charges_and_volumes_in_HSE06": "Ir -0.21 e and 22.7 Å³", "elastic_dipole_eV": {"HSE06": [-0.8, -0.8, -7.3, 0.0, 0.0, 6.7], "DD-r²SCAN": [-0.6, -0.6, -7.2, 0.0, 0.0, 6.8], "r²SCAN": [-0.5, -0.5, -6.8, 0.0, 0.0, 6.6]}, "relaxation_volume_Å3": {"HSE06": -5.4, "DD-r²SCAN": -4.9, "r²SCAN": -4.7}, "slopes_of_the_formation_energy": {"meV_per_%_of_biaxial_strain": {"(0 0 1)": {"HSE06": -47, "DD-r²SCAN": -50, "r²SCAN": -49}, "(0 1 0), (1 0 0)": {"HSE06": 74, "DD-r²SCAN": 72, "r²SCAN": 69}}, "meV_per_%_of_strain_under_uniaxial_stress": {"[1 1 0]": {"HSE06": -91, "DD-r²SCAN": -94, "r²SCAN": -91}, "[1 -1 0]": {"HSE06": 46, "DD-r²SCAN": 45, "r²SCAN": 43}, "[1 0 -1], [0 1 1], [0 1 -1], [1 0 1]": {"HSE06": 36, "DD-r²SCAN": 35, "r²SCAN": 34}}}}, {"charge": -1, "net_spin_μB": 3, "structure_in_HSE06": {"point_group_within_0.04_Å": "-43m", "in_words": "One Ir has 4 P at 2.31 Å, and lies on a site of Ga, which in the perfect crystal has 4 neighbours at a mean 2.37 Å. The largest moments, in μB, are 1.33 on Ir, 0.19 on P, 0.19 on P and 0.19 on P.", "nearest_atoms_Å": ["Ir 0.00 0.00 0.00", "P -1.33 -1.33 -1.33", "P 1.33 1.33 -1.33", "P 1.33 -1.33 1.33", "P -1.33 1.33 1.33"]}, "Bader_charges_and_volumes_in_HSE06": "Ir -0.19 e and 23.6 Å³", "elastic_dipole_eV": {"HSE06": [-1.8, -1.8, -1.8, 0.0, 0.0, 0.0], "DD-r²SCAN": [-1.6, -1.6, -1.6, 0.0, 0.0, 0.0], "r²SCAN": [-1.7, -1.7, -1.7, 0.0, 0.0, 0.0]}, "relaxation_volume_Å3": {"HSE06": -3.2, "DD-r²SCAN": -2.9, "r²SCAN": -3.1}, "relaxation_volume_with_the_Fermi_level_at_the_conduction_band_Å3": {"HSE06": 0.0, "DD-r²SCAN": 0.0, "r²SCAN": 0.0}, "slopes_of_the_formation_energy": {"meV_per_%_of_biaxial_strain": {"(0 0 1), (0 1 0), (1 0 0)": {"HSE06": 20, "DD-r²SCAN": 18, "r²SCAN": 19}}, "meV_per_%_of_strain_under_uniaxial_stress": {"[1 1 0], [1 -1 0], [1 0 -1], [0 1 1], [0 1 -1], [1 0 1]": {"HSE06": 10, "DD-r²SCAN": 9, "r²SCAN": 9}}}}], "levels": [{"transition": "(+1/0)", "above_the_valence_band_eV": {"HSE06": 0.65, "DD-r²SCAN": 0.72, "r²SCAN": 0.53}, "growth_of_its_distance_from_the_valence_band_meV_per_GPa": {"HSE06": -16, "DD-r²SCAN": -14, "r²SCAN": -13}, "growth_of_its_distance_from_the_conduction_band_meV_per_GPa": {"HSE06": -4, "DD-r²SCAN": -4, "r²SCAN": -6}}, {"transition": "(0/-1)", "above_the_valence_band_eV": {"HSE06": 1.12, "DD-r²SCAN": 1.09, "r²SCAN": 0.88}, "growth_of_its_distance_from_the_valence_band_meV_per_GPa": {"HSE06": 14, "DD-r²SCAN": 13, "r²SCAN": 10}, "growth_of_its_distance_from_the_conduction_band_meV_per_GPa": {"HSE06": -34, "DD-r²SCAN": -31, "r²SCAN": -29}}], "agreement_of_the_methods": "Each of the defect's volumes and slopes has 3 methods. Of the 20 that aren't close to zero, they agree on every sign, and their range is a median 8% of the largest size. They agree on the order of the charges' volumes.", "series_in_HSE06": {"hydrostatic_pressure": {"volume_change_%": [-1.5, 0.0, 1.5], "pressure_GPa": [1.36, 0.0, -1.27], "band_gap_eV": [2.246, 2.271, 2.295], "charge_+1": {"change_in_formation_energy_meV": [-25, 0, 24], "the_same_at_the_conduction_band_meV": [-50, 0, 49], "mean_distance_from_Ir_to_its_4_nearest_P_Å": [2.273, 2.28, 2.287]}, "charge_0": {"change_in_formation_energy_meV": [-45, 0, 44], "mean_distance_from_Ir_to_its_4_nearest_P_Å": [2.275, 2.282, 2.289]}, "charge_-1": {"change_in_formation_energy_meV": [-26, 0, 25], "mean_distance_from_Ir_to_its_4_nearest_P_Å": [2.3, 2.309, 2.317]}, "(+1/0)_above_the_valence_band_eV": [0.632, 0.652, 0.671], "(0/-1)_above_the_valence_band_eV": [1.137, 1.117, 1.099]}, "biaxial_strain_on_(0 0 1)_unless_another_is_named": {"strain_%": [-2.0, -1.0, 0.0, 1.0, 2.0], "stress_GPa": [-3.21, -1.55, 0.0, 1.46, 2.82], "volume_change_per_unit_strain": 1.14, "band_gap_eV": [2.046, 2.16, 2.271, 2.114, 1.959], "rise_of_the_valence_top_beyond_its_mean_slope_meV": [81, 38, 0, 71, 139], "what_spin–orbit_coupling_would_add_to_that_rise_meV": [0, 0, 0, -18, -24], "charge_+1": {"plane": ["(0 1 0)", "(0 1 0)", null, "(0 0 1)", "(0 0 1)"], "change_in_formation_energy_meV": [-74, -23, 0, 52, 98], "the_same_at_the_conduction_band_meV": [-299, -134, 0, -105, -214], "mean_distance_from_Ir_to_its_4_nearest_P_Å": [2.27, 2.275, 2.28, 2.285, 2.29]}, "charge_0": {"plane": ["(0 1 0)", "(0 1 0)", null, "(0 0 1)", "(0 0 1)"], "change_in_formation_energy_meV": [-224, -94, 0, -46, -90], "mean_distance_from_Ir_to_its_4_nearest_P_Å": [2.272, 2.277, 2.282, 2.287, 2.293]}, "charge_-1": {"change_in_formation_energy_meV": [-127, -59, 0, -52, -103], "mean_distance_from_Ir_to_its_4_nearest_P_Å": [2.296, 2.302, 2.309, 2.315, 2.322]}, "(+1/0)_above_the_valence_band_eV": [0.502, 0.581, 0.652, 0.555, 0.464], "(0/-1)_above_the_valence_band_eV": [1.214, 1.152, 1.117, 1.111, 1.104]}, "uniaxial_stress_along_[1 1 0]_unless_another_is_named": {"strain_%": [-1.0, 0.0, 1.0], "stress_GPa": [-1.5, 0.0, 1.44], "volume_change_per_unit_strain": 0.56, "band_gap_eV": [2.175, 2.271, 2.183], "rise_of_the_valence_top_beyond_its_mean_slope_meV": [60, 0, 34], "what_spin–orbit_coupling_would_add_to_that_rise_meV": [-17, 0, -6], "charge_+1": {"direction": ["[1 -1 0]", null, "[1 1 0]"], "change_in_formation_energy_meV": [35, 0, -7], "the_same_at_the_conduction_band_meV": [-61, 0, -95], "mean_distance_from_Ir_to_its_4_nearest_P_Å": [2.278, 2.28, 2.283]}, "charge_0": {"direction": ["[1 -1 0]", null, "[1 1 0]"], "change_in_formation_energy_meV": [-47, 0, -89], "mean_distance_from_Ir_to_its_4_nearest_P_Å": [2.28, 2.282, 2.285]}, "charge_-1": {"change_in_formation_energy_meV": [-70, 0, -25], "mean_distance_from_Ir_to_its_4_nearest_P_Å": [2.306, 2.309, 2.312]}, "(+1/0)_above_the_valence_band_eV": [0.57, 0.652, 0.57], "(0/-1)_above_the_valence_band_eV": [1.094, 1.117, 1.181]}}, "run_times": ["HSE06 relaxation and search for lower states of the perfect supercell, in the DFT code (256 atoms): 56 s on one H200.", "HSE06 relaxation and search for lower states, in the DFT code, 3 runs (256 atoms): 64 to 135 s each on one H100.", "HSE06 relaxations and searches for lower states under strain of the perfect supercell, in the DFT code, 4 runs (256 atoms): 96 to 179 s each on one H200.", "HSE06 relaxations and searches for lower states under strain of the perfect supercell, in the DFT code (256 atoms): 179 s on one H100.", "HSE06 relaxations and searches for lower states under strain, in the DFT code, 3 runs (256 atoms): 440 to 833 s each on one H100.", "r²SCAN relaxation and search for lower states of the perfect supercell, in the DFT code (256 atoms): 223 s on 32 vCPUs (AMD EPYC).", "r²SCAN relaxation, in the DFT code (256 atoms): 291 s on 16 vCPUs (Intel Xeon 6975P-C).", "r²SCAN relaxation, in the DFT code, 3 runs (256 atoms): 316 to 696 s each on 32 vCPUs (AMD EPYC 9755, Intel Xeon 6975P-C).", "HSE06 relaxation, in the DFT code, 4 runs (256 atoms): 25 to 39 s each on one H100.", "DD-r²SCAN relaxation and search for lower states of the perfect supercell, in the DFT code (256 atoms): 99 s on one H200.", "DD-r²SCAN relaxation and search for lower states, in the DFT code, 3 runs (256 atoms): 113 to 163 s each on one H100.", "r²SCAN relaxation and search for lower states, in the DFT code, 3 runs (256 atoms): 510 to 1,000 s each on 32 vCPUs (AMD EPYC 9755)."]}